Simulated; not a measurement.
{"material": "Fm-3m MgO(100) on Pnnm OsP₂(101)", "family": "junctions of semiconductors and insulators", "design": {"substrate": "OsP2", "film": "MgO", "fit": 1}, "method": "One abrupt interface between two stoichiometric slabs in vacuum, at 0 K, with the film strained to the substrate. Indices are on the axes of each space group's standard setting. Each crystal was relaxed beforehand in r²SCAN+rVV10 in VASP. The learned potential PET-MAD ranked its faces and endings, and with D3 chose the arrangement, and but for magnetic metals and some other magnets set the film's thinning and inner displacements and each slab's far face, which DFT holds as they are. r²SCAN+rVV10 in our DFT code (PAW, 480 eV, dipole correction) relaxed up to 6 Å on each side of the interface, and the same atoms of each slab alone, for up to three pairs of endings. The values are those of the pair with the highest work of separation less the cost of its two cuts, which is the potential's less what the bare slabs gain in DFT. Band edges are those of the unstrained bulk crystals in HSE06, plus any spin–orbit shift from r²SCAN in VASP, lined up by the atoms' potentials in each slab's middle, and followed to the interface along any field there.", "check_against_measurements": {"summary": "The valence offsets were compared with published measurements on 103 pairs, whatever face was measured, and the conduction offsets on 40, many of them derived from measured gaps. They were 0.91 and 0.93 eV off (root mean square). Half of the valence offsets were within 0.38 eV, but 19 missed by over 1 eV, and the worst by 3.9 eV. Sorted afterwards, those with a face that is said to be made neutral by a partly filled plane, or with a warning of a field, did no better than predicting no change, and those with a gap of over 6 eV were about 1.2 eV off. The work and the dipole are unchecked. About a fifth of the library was added after this comparison: most of its magnets, ordered alloys and semimetals, every crystal of over 24 atoms, and those with Pr, Nd or a noble gas.", "properties": {"valence offset": {"bar": "missed, with a mean error in a change of 0.92 eV, against a bar of 0.35 and 1.76 for predicting no change", "least_change_taken_as_resolved": "0.95 eV"}, "conduction offset": {"bar": "missed, with a mean error in a change of 0.70 eV, against a bar of 0.35 and 1.42 for predicting no change", "least_change_taken_as_resolved": "0.95 eV"}}}, "known_limit": "Our DFT code often warns that a k-mesh, which is shifted off Γ, lacks the crystal's symmetry. For 107 bulk crystals with that warning, the HSE06 gaps were within 0.1 eV of VASP's. Its effect on the slabs is untested.", "warnings": ["Nothing tests how far the two crystals would react in time, or whether this interface could be grown. Other faces, endings or oxygen contents can give very different values."], "caution": "Some of these results are doubtful; see the notes after them.", "substrate": {"formula": "OsP2", "space_group": "Pnnm", "lattice_lengths_A": [5.088, 5.895, 2.931], "face": "(101)", "cells_in_the_ending": 1, "outer_planes_before_relaxing": "P₂, Os₂ at 0.4 Å, P₂ at 0.8 Å, P₂ at 2.5 Å", "on_the_relaxed_bare_face": "each element's outermost atom lies at a depth of 0.0 Å for P and 0.4 Å for Os", "hse06_gap_eV": 1.38, "r2scan_rvv10_gap_without_spin_orbit_coupling_eV": 0.92, "spin_orbit_coupling_included": true, "bare_ionisation_energy_eV": 5.61, "bare_electron_affinity_eV": 4.23}, "film": {"formula": "MgO", "space_group": "Fm-3m", "lattice_lengths_A": [4.185, 4.185, 4.185], "face": "(100)", "cells_in_the_ending": 1, "outer_planes_before_relaxing": "MgO, MgO at 2.1 Å", "on_the_relaxed_bare_face": "each element's outermost atom lies at a depth of 0.0 Å for O and 0.0 Å for Mg", "note": "The lattice lengths are the unstrained crystal's, and the bare levels the strained film's.", "hse06_gap_eV": 6.69, "r2scan_rvv10_gap_without_spin_orbit_coupling_eV": 5.78, "spin_orbit_coupling_included": false, "bare_ionisation_energy_eV": 6.27, "bare_electron_affinity_eV": -0.42}, "fit": "4 cells of MgO(100) on 1 of OsP₂(101), with [01-1] along [10-1], in 34.6 Å² and 126 atoms; the film is strained by −0.4% and −0.8% in the plane and +0.6% along its normal", "values": {"valence_offset_eV": -2.21, "conduction_offset_eV": 3.1, "work_of_separation_J_per_m2": 0.83, "shortest_distance_across_A": 2.66, "interface_dipole_eV": -1.55, "alignment": "straddling (type I), with the lower conduction edge in OsP₂ and the higher valence edge in OsP₂"}, "standard_errors": {}, "definitions": {"valence_offset_eV": "The film's valence edge less the substrate's.", "conduction_offset_eV": "The film's conduction edge less the substrate's.", "work_of_separation_J_per_m2": "The energy to part the interface into two relaxed slabs, with the film still strained.", "shortest_distance_across_A": "The shortest distance between an atom of the substrate and one of the film.", "interface_dipole_eV": "How far joining raises the film's levels against the substrate's, from where a common vacuum level puts them."}, "search": ["the learned potential PET-MAD, with D3's dispersion, relaxed 32 placings, and has a work of separation of 0.91 J/m² for this one", "OsP₂ ends, before relaxing and in one cell of its face, in P₂, Os₂ at 0.4 Å, P₂ at 0.8 Å, P₂ at 2.5 Å", "MgO ends, before relaxing and in one cell of its face, in MgO, MgO at 2.1 Å"], "other_endings": [], "bonding": "shortest distance across 2.66 Å (O–P, the film's atom first); contacts within 1.17 times their covalent radii and 0.7 Å of both atoms' shortest: Mg–P 5.8 per nm² at 2.80 Å, Mg–Os 5.8 per nm² at 3.32–3.33 Å", "structure": {"cell_A": [[5.872, 0.0, 0.0], [0.0, 5.895, 0.0], [0.0, 0.0, 53.76]], "symbols": "P P Os Os P P P P Os Os P P P P Os Os P P P P Os Os P P P P Os Os P P P P Os Os P P P P Os Os P P P P Os Os P P P P Os Os P P Mg O Mg O Mg O Mg O Mg O Mg O Mg O Mg O Mg O Mg O Mg O Mg O Mg O Mg O Mg O Mg O Mg O Mg O Mg O Mg O Mg O Mg O Mg O Mg O Mg O Mg O Mg O Mg O Mg O Mg O Mg O Mg O Mg O Mg O Mg O Mg O", "substrate_atoms": 54, "positions_from_the_learned_potential_A": [[5.15, 3.72, 6.82], [2.21, 5.13, 6.81], [0.06, 5.83, 7.22], [2.99, 3.02, 7.22], [0.79, 2.2, 7.33], [3.72, 0.76, 7.33], [3.65, 3.69, 9.25], [0.72, 5.15, 9.25], [4.37, 0.01, 9.67], [1.43, 2.94, 9.66], [5.1, 2.2, 10.06], [2.17, 0.75, 10.06], [2.19, 3.7, 11.76], [5.13, 5.15, 11.76], [2.91, 0.0, 12.17], [5.84, 2.95, 12.17], [3.62, 2.2, 12.58], [0.69, 0.75, 12.58], [0.73, 3.7, 14.3], [3.66, 5.15, 14.3], [1.44, 0.0, 14.71], [4.38, 2.95, 14.71], [2.16, 2.2, 15.12], [5.1, 0.75, 15.12], [5.14, 3.7, 16.84], [2.2, 5.15, 16.84], [5.85, 0.0, 17.25], [2.92, 2.95, 17.25], [0.7, 2.2, 17.66], [3.63, 0.75, 17.66], [3.67, 3.7, 19.38], [0.74, 5.15, 19.38], [4.39, 0.0, 19.79], [1.45, 2.95, 19.79], [5.11, 2.2, 20.2], [2.17, 0.75, 20.2], [2.21, 3.7, 21.92], [5.15, 5.15, 21.92], [2.93, 0.0, 22.33], [5.86, 2.95, 22.33], [3.64, 2.2, 22.74], [0.71, 0.75, 22.74], [0.74, 3.7, 24.43], [3.68, 5.14, 24.43], [1.48, 5.88, 24.84], [4.41, 2.95, 24.84], [2.19, 2.22, 25.25], [5.13, 0.72, 25.24], [5.11, 3.71, 27.07], [2.17, 5.13, 27.07], [5.83, 0.08, 27.32], [2.9, 2.87, 27.32], [0.72, 2.2, 27.56], [3.66, 0.74, 27.57], [4.69, 4.42, 46.93], [0.29, 2.95, 46.95], [0.29, 2.95, 44.84], [4.69, 4.42, 44.82], [1.76, 1.48, 42.74], [0.29, 2.95, 42.72], [0.29, 2.95, 40.63], [1.76, 4.42, 40.63], [4.7, 4.42, 38.53], [0.29, 2.95, 38.53], [0.29, 2.95, 36.42], [4.7, 1.48, 36.42], [4.7, 4.42, 34.31], [0.29, 2.95, 34.34], [0.29, 2.95, 32.22], [4.7, 4.42, 32.24], [4.69, 4.43, 30.05], [0.28, 2.95, 30.16], [1.76, 4.42, 46.93], [3.23, 2.95, 46.95], [3.23, 2.95, 44.84], [1.76, 4.42, 44.82], [4.7, 1.48, 42.74], [3.23, 2.95, 42.72], [3.23, 2.95, 40.63], [4.7, 4.42, 40.63], [1.76, 4.42, 38.53], [3.23, 2.95, 38.53], [3.23, 2.95, 36.42], [1.76, 1.48, 36.42], [1.76, 4.42, 34.31], [3.23, 2.95, 34.34], [3.23, 2.96, 32.21], [1.76, 4.42, 32.24], [1.75, 4.42, 30.05], [3.23, 2.97, 30.13], [4.69, 1.48, 46.93], [0.29, 0.0, 46.95], [0.29, 0.0, 44.84], [4.69, 1.48, 44.82], [1.76, 4.42, 42.74], [0.29, 0.0, 42.72], [0.29, 0.0, 40.63], [1.76, 1.48, 40.63], [4.7, 1.48, 38.53], [0.29, 0.0, 38.53], [0.29, 0.0, 36.42], [4.7, 4.42, 36.42], [4.7, 1.48, 34.31], [0.29, 0.0, 34.34], [0.29, 5.89, 32.21], [4.69, 1.48, 32.24], [4.7, 1.48, 30.09], [0.29, 5.88, 30.13], [1.76, 1.48, 46.93], [3.23, 0.0, 46.95], [3.23, 0.0, 44.84], [1.76, 1.48, 44.82], [4.7, 4.42, 42.74], [3.23, 0.0, 42.72], [3.23, 0.0, 40.63], [4.7, 1.48, 40.63], [1.76, 1.48, 38.53], [3.23, 0.0, 38.53], [3.23, 0.0, 36.42], [1.76, 4.42, 36.42], [1.76, 1.48, 34.31], [3.23, 0.0, 34.34], [3.23, 5.89, 32.22], [1.76, 1.48, 32.24], [1.76, 1.47, 30.09], [3.22, 0.01, 30.16]], "relaxed_positions_A": [[5.15, 3.72, 6.82], [2.21, 5.13, 6.81], [0.06, 5.83, 7.22], [2.99, 3.02, 7.22], [0.79, 2.2, 7.33], [3.72, 0.76, 7.33], [3.65, 3.69, 9.25], [0.72, 5.15, 9.25], [4.37, 0.01, 9.67], [1.43, 2.94, 9.66], [5.1, 2.2, 10.06], [2.17, 0.75, 10.06], [2.19, 3.7, 11.76], [5.13, 5.15, 11.76], [2.91, 0.0, 12.17], [5.84, 2.95, 12.17], [3.62, 2.2, 12.58], [0.69, 0.75, 12.58], [0.73, 3.7, 14.3], [3.66, 5.15, 14.3], [1.44, 0.0, 14.71], [4.38, 2.95, 14.71], [2.16, 2.2, 15.12], [5.1, 0.75, 15.12], [5.14, 3.7, 16.84], [2.2, 5.15, 16.84], [5.85, 0.0, 17.25], [2.92, 2.95, 17.25], [0.7, 2.2, 17.66], [3.63, 0.75, 17.66], [3.67, 3.7, 19.38], [0.74, 5.15, 19.38], [4.39, 0.0, 19.79], [1.45, 2.95, 19.79], [5.11, 2.2, 20.2], [2.17, 0.75, 20.2], [2.21, 3.7, 21.92], [5.15, 5.15, 21.92], [2.93, 0.0, 22.33], [5.86, 2.95, 22.33], [3.64, 2.2, 22.74], [0.71, 0.75, 22.74], [0.74, 3.69, 24.45], [3.68, 5.15, 24.45], [1.47, 5.88, 24.87], [4.41, 2.96, 24.87], [2.18, 2.2, 25.27], [5.12, 0.75, 25.27], [5.06, 3.73, 27.09], [2.12, 5.11, 27.09], [5.8, 0.08, 27.36], [2.86, 2.87, 27.36], [0.68, 2.21, 27.66], [3.62, 0.73, 27.66], [4.65, 4.42, 46.98], [0.24, 2.95, 47.0], [0.24, 2.95, 44.89], [4.65, 4.42, 44.87], [1.71, 1.48, 42.79], [0.24, 2.95, 42.77], [0.24, 2.95, 40.68], [1.71, 4.42, 40.68], [4.65, 4.42, 38.58], [0.24, 2.95, 38.58], [0.24, 2.95, 36.47], [4.65, 1.48, 36.47], [4.65, 4.42, 34.37], [0.24, 2.95, 34.37], [0.24, 2.95, 32.26], [4.64, 4.42, 32.26], [4.64, 4.43, 30.11], [0.23, 2.95, 30.17], [1.71, 4.42, 46.98], [3.18, 2.95, 47.0], [3.18, 2.95, 44.89], [1.71, 4.42, 44.87], [4.65, 1.48, 42.79], [3.18, 2.95, 42.77], [3.18, 2.95, 40.68], [4.65, 4.42, 40.68], [1.71, 4.42, 38.58], [3.18, 2.95, 38.58], [3.18, 2.95, 36.47], [1.71, 1.48, 36.47], [1.71, 4.42, 34.37], [3.18, 2.95, 34.37], [3.17, 2.96, 32.26], [1.71, 4.42, 32.26], [1.7, 4.42, 30.11], [3.17, 2.97, 30.12], [4.65, 1.48, 46.98], [0.24, 0.0, 47.0], [0.24, 0.0, 44.89], [4.65, 1.48, 44.87], [1.71, 4.42, 42.79], [0.24, 0.0, 42.77], [0.24, 0.0, 40.68], [1.71, 1.48, 40.68], [4.65, 1.48, 38.58], [0.24, 0.0, 38.58], [0.24, 0.0, 36.47], [4.65, 4.42, 36.47], [4.65, 1.48, 34.36], [0.24, 0.0, 34.36], [0.24, 5.89, 32.26], [4.64, 1.48, 32.25], [4.65, 1.48, 30.15], [0.23, 5.88, 30.12], [1.71, 1.48, 46.98], [3.18, 0.0, 47.0], [3.18, 0.0, 44.89], [1.71, 1.48, 44.87], [4.65, 4.42, 42.79], [3.18, 0.0, 42.77], [3.18, 0.0, 40.68], [4.65, 1.48, 40.68], [1.71, 1.48, 38.58], [3.18, 0.0, 38.58], [3.18, 0.0, 36.47], [1.71, 4.42, 36.47], [1.71, 1.48, 34.36], [3.18, 0.0, 34.37], [3.18, 5.89, 32.26], [1.71, 1.48, 32.25], [1.71, 1.47, 30.15], [3.17, 0.01, 30.17]], "largest_force_eV_per_A": 0.054}, "notes_on_the_results": {"warnings": ["The slab of OsP₂ carries a field, by which its levels are put 0.30 eV lower at the interface than in its middle. The values are less sure for that.", "Alone, the slab of OsP₂ has states deep in its gap, as a face that isn't fully reconstructed does. Its bare levels, the dipole and the work may therefore be far from a real surface's, and so may the line-up where the crystals hardly bond.", "The joined cell has next to no gap in r²SCAN, so the offsets depend on how the states there are filled."]}, "run_times": ["structure search with the learned potential PET-MAD and D3 (126 atoms): 196 s on 16 vCPUs (AMD EPYC).", "r²SCAN+rVV10 potentials and edges of a bulk crystal in our DFT code, 2 runs (2 to 6 atoms): 6 to 11 s each on 16 vCPUs (AMD EPYC, Intel Xeon).", "HSE06 band edges of a bulk crystal in our DFT code, 2 runs (2 to 6 atoms): 4 to 7 s each on 16 vCPUs (AMD EPYC).", "r²SCAN+rVV10 relaxation of a slab in our DFT code, 3 runs (54 to 126 atoms): 42 to 519 s each on 16 vCPUs (AMD EPYC, Intel Xeon).", "r²SCAN+rVV10 single point of a slab in our DFT code, 3 runs (54 to 126 atoms): 26 to 123 s each on 16 vCPUs (AMD EPYC, Intel Xeon)."]}